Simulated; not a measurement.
{"formula": "Sn2O(CO3)", "space_group": "P2_12_12_1", "property": "band gap", "method": {"name": "HSE06, without phonons or spin–orbit coupling, but for the values that name the coupling", "program": "dft", "known_error": "In our tests on crystals other than halides to which it gave 4 to 6 eV, HSE06 missed 14 measured band gaps by 0.4 eV on average, nearly always too narrow, and 28 edges of absorption by as much, either way."}, "notes": ["HSE06's band edges were sought on its k-mesh, at points where the ground state's bands lie at or near their edges, and where its own levels pointed to a narrower gap. So a place that symmetry doesn't fix is usually taken from those bands, and is only rough.", "The change that spin–orbit coupling makes to the gap is from HSE06 made self-consistent with it.", "Coordinates of k are in the reciprocal axes of the conventional cell."], "structure": {"cell": {"a": 5.262, "b": 9.082, "c": 9.61}, "sites": [["Sn", "4a", 0.1719, 0.0988, 0.5003], ["Sn", "4a", 0.1907, 0.6794, 0.7091], ["C", "4a", 0.2611, 0.3567, 0.7382], ["O", "4a", 0.0193, 0.5885, 0.2129], ["O", "4a", 0.0666, 0.4412, 0.752], ["O", "4a", 0.1811, 0.697, 0.9279], ["O", "4a", 0.2327, 0.2162, 0.7499]], "relaxed_in": "r²SCAN", "starting_structure": "a guess, made by putting other elements into another crystal's structure, and relaxing or resizing it with learned potentials"}, "values": {"band_gap_eV": 4.12, "gap_type": "indirect", "valence_top_at": "Γ", "conduction_bottom_at": "near k = (0.41, 0.33, 0.29)", "least_direct_gap_eV": 4.33, "least_direct_gap_at": "near k = (0.05, 0, 0.21)", "band_gap_with_spin_orbit_eV": 4.09, "least_direct_gap_with_spin_orbit_eV": 4.26}, "ground_state": {"method": "r²SCAN", "program": "dft", "energy_above_hull_meV_per_atom": 220, "band_gap_eV": 3.54, "band_gap_with_spin_orbit_eV": 3.5, "magnetic_order": "none"}, "run_times": {"this_property": ["HSE06 single point with band energies, 2 runs (28 atoms): 27 s (8 k-points, bands at 2 k-points) and 42 s (12 k-points, bands at 8 k-points) on 16 vCPUs (AMD EPYC).", "HSE06+SOC single point with band energies (28 atoms, 8 k-points, bands at 2 k-points): 2.3 min on 32 vCPUs (AMD EPYC).", "Together these used 91 vCPU-minutes."]}}